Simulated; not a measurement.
{"material": "Im-3m Fe(110) on I-42d AgGaSe₂(110)", "family": "metals on semiconductors and insulators", "design": {"substrate": "AgGaSe2", "film": "Fe", "fit": 1}, "method": "One abrupt interface between two stoichiometric slabs in vacuum, at 0 K, with the film strained to the substrate. Indices are on the axes of each space group's standard setting. Each crystal was relaxed beforehand in r²SCAN+rVV10 in VASP. The learned potential PET-MAD ranked its faces and endings, and with D3 chose the arrangement, and but for magnetic metals and some other magnets set the film's thinning and inner displacements and each slab's far face, which DFT holds as they are. r²SCAN+rVV10 in our DFT code (PAW, 480 eV, dipole correction) relaxed up to 6 Å on each side of the interface, and the same atoms of each slab alone, for up to three pairs of endings. The values are those of the pair with the highest work of separation less the cost of its two cuts, which is the potential's less what the bare slabs gain in DFT. Band edges are those of the unstrained bulk crystals in HSE06, plus any spin–orbit shift from r²SCAN in VASP, lined up by the atoms' potentials in each slab's middle, and followed to the interface along any field there.", "check_against_measurements": {"summary": "The barriers were compared with published measurements on 249 pairs, whatever face was measured and with a pair's two barriers related by its measured gap, and were 0.45 eV off for electrons and 0.53 for holes (root mean square), with the largest misses on wide gaps. Their differences between two substrates under one metal beat predicting none, though for electrons only narrowly without the gaps of over 5 eV, but those between two metals on one substrate didn't: they were 0.44 eV off against 0.38, though 70% of those measured at 0.2 eV or more had the right sign. The works were compared with those of 62 pairs, mostly from liquid drops on ceramics or glass and then raised by 28% (the median by which the solid metals' calculated surface energies exceed their liquids' measured surface tensions), and were 0.76 J/m² too high on average, most of all on nitrides, SiC and diamond, and their differences were worse than predicting none (1.04 against 0.54 J/m²). The dipole is unchecked. Where two metals' barriers were calculated to differ by 0.65 eV or more, the measured difference was typically a third of that, so a ranking of metals is the calculation's, and may not hold in real contacts. The 25 electron barriers that were calculated at 0.6 eV or less, with 1.5 eV or more for holes, were 0.5 eV too low on average. About a fifth of the library was added after this comparison: most of its magnets, ordered alloys and semimetals, every crystal of over 24 atoms, and those with Pr, Nd or a noble gas. Eleven electron barriers with those metals, seven of them Cr's, were then 0.77 eV off, or 0.43 without Cr on BN, which was 2.2 eV too low. Three more were stopped unfinished.", "properties": {"electron barrier": {"bar": "missed, with an error in a change of substrate of 0.63 eV, against a bar of 0.40 and 1.31 for predicting no change", "least_change_taken_as_resolved": "0.65 eV"}, "hole barrier": {"bar": "missed, with an error in a change of substrate of 0.80 eV, against a bar of 0.40 and 1.71 for predicting no change", "least_change_taken_as_resolved": "0.8 eV"}}, "failed": {"a barrier's change between two metals on one substrate": "an error of 0.44 eV, against a bar of 0.40 and 0.38 for predicting no change", "work of separation": "an error in a change of 1.04 J/m², against a bar of 0.45 and 0.54 for predicting no change"}}, "known_limit": "Against measurements of liquid metals on crystals with a gap, this method's works of separation did worse than predicting no change. They are those of ideal, clean faces, and can be many times the measured ones, above all on diamond, SiC and nitrides. Our DFT code often warns that a k-mesh, which is shifted off Γ, lacks the crystal's symmetry. For 107 bulk crystals with that warning, the HSE06 gaps were within 0.1 eV of VASP's. Its effect on the slabs is untested.", "warnings": ["Nothing tests how far the two crystals would react in time, or whether this interface could be grown. Other faces, endings or oxygen contents can give very different values."], "caution": "Some of these results are doubtful; see the notes after them.", "substrate": {"formula": "AgGaSe2", "space_group": "I-42d", "lattice_lengths_A": [5.982, 5.982, 10.955], "face": "(110)", "cells_in_the_ending": 1, "outer_planes_before_relaxing": "AgGaSe₂, AgGaSe₂ at 2.2 Å", "on_the_relaxed_bare_face": "each element's outermost atom lies at a depth of 0.0 Å for Se, 1.1 Å for Ag and 1.1 Å for Ga", "hse06_gap_eV": 1.39, "r2scan_rvv10_gap_without_spin_orbit_coupling_eV": 0.83, "spin_orbit_coupling_included": true, "bare_ionisation_energy_eV": 5.96, "bare_electron_affinity_eV": 4.57}, "film": {"formula": "Fe", "space_group": "Im-3m", "lattice_lengths_A": [2.855, 2.855, 2.855], "face": "(110)", "cells_in_the_ending": 1, "outer_planes_before_relaxing": "Fe, Fe at 2.0 Å", "note": "The lattice lengths are the unstrained crystal's, and the bare levels the strained film's.", "bare_work_function_eV": 5.02}, "fit": "8 cells of Fe(110) on 1 of AgGaSe₂(110), with [1-1-2] along [1-11], in 46.3 Å² and 92 atoms; the film is strained by +4.8% and −4.1% in the plane and −0.4% along its normal", "values": {"electron_barrier_eV": -0.13, "hole_barrier_eV": 1.52, "work_of_separation_J_per_m2": 2.07, "shortest_distance_across_A": 2.39, "interface_dipole_eV": 0.58}, "standard_errors": {"electron_barrier_eV": 0.2, "hole_barrier_eV": 0.2, "interface_dipole_eV": 0.2}, "definitions": {"electron_barrier_eV": "The substrate's conduction edge less the Fermi level.", "hole_barrier_eV": "The Fermi level less the substrate's valence edge.", "work_of_separation_J_per_m2": "The energy to part the interface into two relaxed slabs, with the film still strained.", "shortest_distance_across_A": "The shortest distance between an atom of the substrate and one of the film.", "interface_dipole_eV": "How far joining raises the film's levels against the substrate's, from where a common vacuum level puts them.", "standard_errors": "Rough allowances for tied endings, a field in a slab, charge in r²SCAN's bands or a semimetal's gap on the k-mesh. They aren't statistical, and leave out the method's own error."}, "search": ["the learned potential PET-MAD, with D3's dispersion, relaxed 32 placings, and has a work of separation of 2.61 J/m² for this one", "AgGaSe₂ ends, before relaxing and in one cell of its face, in AgGaSe₂, AgGaSe₂ at 2.2 Å", "the potential has no spin, and was given Cr in place of Fe", "in the search, ferromagnetic Fe kept its bulk's structure throughout"], "other_endings": [], "bonding": "shortest distance across 2.39 Å (Fe–Ga, the film's atom first); contacts within 1.17 times their covalent radii and 0.7 Å of both atoms' shortest: Fe–Ga 6.5 per nm² at 2.39–2.52 Å, Fe–Se 15.1 per nm² at 2.40–2.89 Å, Fe–Ag 6.5 per nm² at 2.62–2.75 Å", "structure": {"cell_A": [[6.92, 0.0, 0.0], [-1.75, 6.695, 0.0], [0.0, 0.0, 48.0]], "symbols": "Se Ag Ga Se Se Ag Ga Se Se Ag Ga Se Se Ag Ga Se Se Ag Ga Se Se Ag Ga Se Se Ag Ga Se Se Ag Ga Se Se Ag Ga Se Se Ag Ga Se Se Ag Ga Se Fe Fe Fe Fe Fe Fe Fe Fe Fe Fe Fe Fe Fe Fe Fe Fe Fe Fe Fe Fe Fe Fe Fe Fe Fe Fe Fe Fe Fe Fe Fe Fe Fe Fe Fe Fe Fe Fe Fe Fe Fe Fe Fe Fe Fe Fe Fe Fe", "substrate_atoms": 44, "positions_from_the_learned_potential_A": [[2.89, 6.03, 7.02], [2.32, 3.78, 8.13], [6.45, 0.19, 8.14], [0.0, 2.49, 7.68], [-0.65, 5.83, 9.59], [2.0, 6.54, 9.44], [6.02, 3.42, 9.69], [3.77, 2.53, 9.88], [0.27, 2.64, 11.68], [6.9, 0.01, 11.82], [2.58, 3.34, 11.81], [2.69, 5.75, 11.91], [3.59, 2.41, 13.79], [6.05, 3.35, 13.92], [3.46, 0.0, 13.92], [-0.59, 5.96, 14.05], [2.87, 5.96, 15.91], [2.58, 3.35, 16.04], [6.92, 0.0, 16.04], [0.13, 2.41, 16.17], [-0.75, 5.76, 18.02], [3.46, 0.0, 18.15], [6.05, 3.35, 18.15], [3.75, 2.61, 18.28], [0.29, 2.61, 20.14], [6.92, 0.0, 20.27], [2.58, 3.35, 20.27], [2.71, 5.76, 20.4], [3.59, 2.41, 22.25], [6.05, 3.35, 22.38], [3.46, 0.0, 22.38], [-0.59, 5.96, 22.51], [2.82, 6.02, 24.43], [2.37, 3.46, 24.26], [5.13, 6.68, 24.46], [0.07, 2.37, 24.72], [-0.72, 5.69, 26.4], [3.42, 0.22, 26.62], [5.87, 3.3, 26.63], [3.52, 2.84, 26.65], [-0.38, 2.65, 29.01], [1.0, 0.13, 28.68], [3.57, 3.38, 28.96], [2.2, 5.97, 29.06], [1.6, 2.96, 40.98], [2.69, 2.13, 38.97], [1.6, 2.96, 36.96], [2.69, 2.13, 34.95], [1.6, 2.96, 32.94], [2.69, 2.13, 30.92], [1.81, 5.47, 40.98], [2.89, 4.64, 38.97], [1.81, 5.47, 36.96], [2.89, 4.64, 34.95], [1.81, 5.47, 32.94], [2.89, 4.64, 30.92], [6.15, 2.13, 40.98], [0.31, 1.29, 38.97], [6.15, 2.13, 36.96], [0.31, 1.29, 34.95], [6.15, 2.13, 32.94], [0.31, 1.29, 30.92], [-0.57, 4.64, 40.98], [0.52, 3.8, 38.97], [-0.57, 4.64, 36.96], [0.52, 3.8, 34.95], [-0.57, 4.64, 32.94], [0.52, 3.8, 30.92], [1.39, 0.45, 40.98], [0.73, 6.31, 38.97], [1.39, 0.45, 36.96], [0.73, 6.31, 34.95], [1.39, 0.45, 32.94], [0.73, 6.31, 30.92], [3.77, 1.29, 40.98], [4.85, 0.45, 38.97], [3.77, 1.29, 36.96], [4.85, 0.45, 34.95], [3.77, 1.29, 32.94], [4.85, 0.45, 30.92], [3.98, 3.8, 40.98], [5.06, 2.96, 38.97], [3.98, 3.8, 36.96], [5.06, 2.96, 34.95], [3.98, 3.8, 32.94], [5.06, 2.96, 30.92], [4.19, 6.31, 40.98], [5.27, 5.47, 38.97], [4.19, 6.31, 36.96], [5.27, 5.47, 34.95], [4.19, 6.31, 32.94], [5.27, 5.47, 30.92]], "relaxed_positions_A": [[2.89, 6.03, 7.02], [2.32, 3.78, 8.13], [6.45, 0.19, 8.14], [0.0, 2.49, 7.68], [-0.65, 5.83, 9.59], [2.0, 6.54, 9.44], [6.02, 3.42, 9.69], [3.77, 2.53, 9.88], [0.27, 2.64, 11.68], [6.9, 0.01, 11.82], [2.58, 3.34, 11.81], [2.69, 5.75, 11.91], [3.59, 2.41, 13.79], [6.05, 3.35, 13.92], [3.46, 0.0, 13.92], [-0.59, 5.96, 14.05], [2.87, 5.96, 15.91], [2.58, 3.35, 16.04], [6.92, 0.0, 16.04], [0.13, 2.41, 16.17], [-0.75, 5.76, 18.02], [3.46, 0.0, 18.15], [6.05, 3.35, 18.15], [3.75, 2.61, 18.28], [0.29, 2.61, 20.14], [6.92, 0.0, 20.27], [2.58, 3.35, 20.27], [2.71, 5.76, 20.4], [3.59, 2.41, 22.25], [6.05, 3.35, 22.38], [3.46, 0.0, 22.38], [-0.59, 5.96, 22.51], [2.8, 5.98, 24.41], [2.31, 3.42, 24.27], [5.12, 6.62, 24.5], [-0.01, 2.32, 24.69], [-0.73, 5.62, 26.39], [3.42, 0.2, 26.64], [5.76, 3.22, 26.62], [3.41, 2.8, 26.67], [-0.4, 2.51, 28.87], [0.9, 0.04, 28.7], [3.41, 3.23, 29.03], [2.05, 5.73, 29.02], [1.65, 2.98, 41.06], [2.74, 2.15, 39.05], [1.65, 2.98, 37.03], [2.74, 2.15, 34.99], [1.64, 3.01, 32.96], [2.77, 2.16, 31.07], [1.86, 5.49, 41.06], [2.95, 4.66, 39.05], [1.86, 5.49, 37.03], [2.95, 4.66, 34.99], [1.87, 5.51, 32.94], [3.04, 4.67, 30.97], [6.2, 2.15, 41.06], [0.36, 1.31, 39.05], [6.2, 2.15, 37.03], [0.36, 1.32, 34.99], [6.21, 2.17, 32.93], [0.43, 1.33, 30.94], [-0.51, 4.66, 41.06], [0.57, 3.82, 39.05], [-0.51, 4.66, 37.03], [0.57, 3.83, 34.99], [-0.49, 4.66, 32.92], [0.65, 3.87, 30.74], [1.44, 0.47, 41.06], [0.78, 6.33, 39.05], [1.44, 0.47, 37.03], [0.78, 6.33, 34.99], [1.46, 0.48, 32.97], [0.75, 6.41, 30.92], [3.82, 1.31, 41.06], [4.9, 0.47, 39.05], [3.82, 1.31, 37.03], [4.91, 0.47, 35.0], [3.85, 1.3, 32.97], [4.92, 0.52, 30.78], [4.03, 3.82, 41.06], [5.11, 2.98, 39.05], [4.03, 3.82, 37.03], [5.12, 2.98, 34.99], [4.05, 3.83, 32.97], [5.14, 3.04, 30.86], [4.24, 6.33, 41.06], [5.32, 5.49, 39.05], [4.24, 6.33, 37.03], [5.33, 5.5, 34.98], [4.25, 6.36, 32.94], [5.34, 5.52, 30.98]], "largest_force_eV_per_A": 0.044}, "notes_on_the_results": {"warnings": ["The Fermi level has reached r²SCAN's own conduction band, whose carriers hold it back, so the barriers are less sure. The edges are read just behind the relaxed atoms.", "A negative barrier's size isn't reliable, since the edges were corrected after the charge had settled, and the k-mesh misses the band's extremum. It means that there is little or no barrier, and that the other is about the gap."]}, "run_times": ["structure search with the learned potential PET-MAD and D3 (92 atoms): 114 s on 16 vCPUs (AMD EPYC).", "r²SCAN+rVV10 potentials and edges of a bulk crystal in our DFT code (8 atoms): 7 s on 16 vCPUs (Intel Xeon).", "HSE06 band edges of a bulk crystal in our DFT code (8 atoms): 15 s on 16 vCPUs (AMD EPYC).", "r²SCAN+rVV10 relaxation of a slab in our DFT code, 3 runs (44 to 92 atoms): 79 to 2,558 s each on 16 vCPUs (AMD EPYC).", "r²SCAN+rVV10 single point of a slab in our DFT code (92 atoms): 589 s on 60 vCPUs (Intel Xeon).", "r²SCAN+rVV10 single point of a slab in our DFT code, 2 runs (44 to 48 atoms): 110 to 192 s each on 16 vCPUs (AMD EPYC)."]}